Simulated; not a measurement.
{"formula": "CuAlAt4", "space_group": "I-4", "property": "orbital make-up of the electronic states", "method": {"name": "r²SCAN+rVV10, with Löwdin's projections of the states", "program": "our DFT code", "known_error": "In our tests on 61 crystals, our DFT code and VASP agreed within 0.05 eV on a centre and 1 point on a share nine times in ten, but another choice of orbitals often changes a share by 10 to 60% of itself, and typically moves a centre by 0.1 eV, or by 0.3 for an early metal's d and 0.7 for a metal's p."}, "notes": ["Our DFT code projects the states on free atoms' orbitals, made orthogonal by Löwdin's method, and our own script averages over energy, so counts and shares are approximate.", "A shell's centre is the mean energy of the middle 80% of its filled states, over all its element's atoms, and its marks are the means around their 10% and 90% points. Its count includes its share of the bonds, so a formally empty shell has one too.", "Energies are from the valence-band top, and states are counted down to −12 eV, or −17 for Al 3p and At 6p. A shell may have gaps between its marks, so its centre is a mean and needn't be a level. Weight in a distant band can pull a mark far out, and the centre too.", "The shares of the highest filled and the lowest empty state are means over any states that are degenerate with them. Those within 0.3 eV can differ, since a flatter band nearby can outweigh that state.", "These states are calculated without spin–orbit coupling, which would split At 6p.", "The remaining notes are on the crystal's structure and ground state.", "Nearly all the compounds of At from which the hull is built are copies of like elements' compounds, so a missing competing phase is likelier than usual.", "Spin–orbit coupling, left out unless a result names it, is strong in At. In our r²SCAN tests it raised four astatides' formation energies by 0.2 eV per At atom, lowered KAtF₄'s by as much, and narrowed the astatides' gaps by up to 0.9 eV.", "The gap in r²SCAN+rVV10 is typically 20 to 30% too narrow, by our tests.", "With spin–orbit coupling a gap in r²SCAN+rVV10 is usually too narrow, so it needn't be nearer the real one than the gap without."], "caution": "Some of these results are doubtful; see the notes after them.", "values": {"filled_shells": {"Cu 3d": {"electrons_per_atom": 9.9, "centre_eV": -1.01, "lower_mark_eV": -2.4, "upper_mark_eV": -0.2}, "Al 3p": {"electrons_per_atom": 1.8, "centre_eV": -5.38, "lower_mark_eV": -14.8, "upper_mark_eV": -1.8}, "At 6p": {"electrons_per_atom": 5.2, "centre_eV": -2.39, "lower_mark_eV": -4.3, "upper_mark_eV": -0.6}}, "shares_within_0.3_eV_of_the_valence_band_top_percent": {"Cu 3d": 49, "At 6p": 48, "Al 3p": 1, "the rest": 2}, "shares_within_0.3_eV_of_the_conduction_band_bottom_percent": {"At 6p": 35, "Cu 3d": 1, "Al 3p": 1, "the rest": 64}, "shares_of_the_highest_filled_state_percent": {"At 6p": 59, "Cu 3d": 38, "Al 3p": 1, "the rest": 2}, "shares_of_the_lowest_empty_state_percent": {"At 6p": 31, "the rest": 68}}, "structure": {"cell": {"a": 6.267, "c": 11.75}, "sites": [["Cu", "2a", 0, 0, 0], ["Al", "2c", 0, 0.5, 0.25], ["At", "8g", 0.2555, 0.2569, 0.1228]], "relaxed_in": "r²SCAN+rVV10", "starting_structure": "a guess, made by putting other elements into another crystal's structure, with its cell estimated from like compounds, by learned potentials and a fit to DFT's volumes"}, "ground_state": {"method": "r²SCAN+rVV10", "program": "our DFT code", "energy_above_hull_meV_per_atom": 0, "magnetic_order": "none"}, "notes_on_the_results": {"notes": ["The rest of the states lies in shells that aren't named, such as most elements' outer s, or in no orbital, as between the atoms. At the conduction-band bottom it is so large that the named shells are a poor description. Most metals' empty p shells aren't projected on, so their neighbours' counts and shares take in part of that weight."]}, "run_times": {"this_property": ["Our DFT code, r²SCAN+rVV10 single point with density of states (6 atoms, 5×5×5 k-mesh, 10×10×10 k-mesh for the density of states): 55 s on 16 vCPUs (Intel Xeon)."]}}